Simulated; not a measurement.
{"reaction": "TaCl5 + Al(N(CH3)2)3 → Ta(N(CH3)2)Cl4 + Al(N(CH3)2)2Cl", "what": "Exchange of ligands in the gas: Cl on Ta changes places with N(CH3)2 on the Al of Al(N(CH3)2)3.", "about": "One reaction of two uncharged molecules in the gas. The first is a precursor for atomic layer or chemical vapour deposition, a fragment of one or the product of its earlier exchanges, and the other a co-reactant, etchant, by-product or radical that it may meet. Such reactions run where doses overlap, and are only analogues of those on a surface. The reaction was listed by rule, so the same pair may react faster in another way, and its molecules may never have been made. Each is taken as a monomer, though some, such as BH3 and many of Al's, dimerise. Formulas show which atoms are joined, and no multiple bonds.", "method": {"program": "PySCF 2.15.1, in Gaussian basis sets with density fitting. Elements beyond Kr have scalar-relativistic core potentials, and lighter ones no relativity.", "search": "The learned potential OrbMol-v2 searched each molecule's shapes, conformers and spins. It sought the path from random guesses with the bonds half made, and by drawing the free molecules together, and followed each saddle down on both sides. Isomers of one complex are taken to interconvert freely.", "structures": "The lowest few forms of each molecule and the lowest path's saddles were relaxed in ωB97X-D3(BJ), in def2-TZVP with def2-SVP on C and H. So were that path's intermediates, and the reactants' complex and the deepest one where the potential binds them by over 34 kJ/mol, in one whole spin. That functional also gave the harmonic vibrations (by finite differences), the dipoles, the Mayer bond orders and the Hirshfeld charges, whose free atoms are spherical, spin-restricted Hartree–Fock ones.", "energies": "Single points on those structures in def2-TZVPD, with no counterpoise correction. ωB97M-V is the main method, and each molecule has the spin that is lowest in it. Open shells are unrestricted, and so is a singlet saddle, pair's complex or molecule with a partly filled d shell, where ωB97X-D3(BJ) finds that lower. Those states were tested for stability only in that functional, from which the others start. The d⁰ molecules of Cr, Ru and Os were tested too, unless a doubt says otherwise, but are taken as open shells only where all four functionals prefer that by 8 kJ/mol or more, since exact exchange favours it. Other singlet molecules are restricted and untested. r²SCAN has no exact exchange, and usually puts barriers too low. Spin–orbit coupling is left out, but for the levels of free O, OH and halogen atoms, which are from separate first-order PBE0 runs in our DFT code.", "thermal_terms": "Ideal gases at 1 bar, of rigid rotors with unscaled harmonic vibrations, each in one conformer. The entropy of modes under about 100 cm⁻¹ is damped by Grimme's formula. All the methods share these terms.", "rates": "Transition-state theory from the free reactants over each saddle, with Eckart's tunnelling. That is in series with their meeting, as hard spheres 5 Å across, and with the products' parting, by detailed balance with such a meeting (or for a single product, with its falling apart at kT/h). They're forward rates, in the limit of high pressure, with any complex in a steady state. An error of 10 kJ/mol changes one eightfold at 300 °C. The shared entropies' error can be tenfold too, and isn't in the spread."}, "known_errors": ["Against measurements on small molecules, ωB97M-V missed three of our five marks. Its reaction enthalpies are off by 7 kJ/mol on average (8%) in 27 cases with no transition metal, which passed, and by 20 (24%) in 14 with one, which missed. Its 16 rates of abstraction are off threefold on average, which passed. Its 12 other rates are off twentyfold, and their changes between like cases by 106%, which missed. The worst are its only two of transition metals: Ti(NMe2)4 with NH3 is ten million times too slow, for no known reason, and Fe(CO)4 with H2, which changes spin, 20,000 times too fast. Its 20 activation energies are off by 7 kJ/mol (42%), which missed. In that order CCSD(T), which lacks that Ti case, is off by 6%, 16%, elevenfold, eightfold and 21%. Four more cases have no calculated rate. Nearly all the rates are of silanes and germanes, and none is of Mo, W, Ru, Rh or Ir, nor of an exchange between centres, a silylation, an addition to an oxo or a transfer of O.", "In 47 random cases with a rate, most of them small, a separate search from other random starts gave one over ten times higher in 1 (2%), by 300,000 times, and over ten times lower in 2.", "DFT refines only the potential's lowest saddle for a stage, unless that fails. "], "molecules": {"TaCl5": {"spin": "singlet", "reacting_bonds": ["Ta–Cl 2.27 Å, order 1.22"], "charges_e": ["Ta +0.61"], "dipole_D": 0.0, "symmetry_number": 6}, "Al(N(CH3)2)3": {"spin": "singlet", "reacting_bonds": ["Al–N 1.78 Å, order 1.11"], "charges_e": ["Al +0.58"], "dipole_D": 0.0, "symmetry_number": 6}, "Ta(N(CH3)2)Cl4": {"spin": "singlet", "reacting_bonds": ["Ta–N 1.90 Å, order 1.35"], "charges_e": ["Ta +0.63"], "dipole_D": 4.71, "symmetry_number": 2}, "Al(N(CH3)2)2Cl": {"spin": "singlet", "reacting_bonds": ["Al–Cl 2.10 Å, order 1.13"], "charges_e": ["Al +0.57"], "dipole_D": 2.26, "symmetry_number": 2}}, "reaction_enthalpy_at_298_K_kJ_mol": {"ωB97M-V": -79.0, "PW6B95-D3(BJ)": -75.0, "PBE0-D3(BJ)": -77.3, "r²SCAN-D4": -73.9, "range": "5.1 kJ/mol, 7% of their mean size", "signs": "agree"}, "of_which_zero_point_kJ_mol": 1.3, "reaction_entropy_at_298_K_J_mol_K": 32.8, "ωB97M-V_reaction_free_energy_at_1_bar_kJ_mol": {"100 °C": -91.2, "200 °C": -94.3, "300 °C": -97.5, "400 °C": -100.6}, "paths": [{"whole_spin": "singlet", "tries": 104, "path": "The lowest found. A lower one may exist.", "stages": [{"no_barrier": "On the potential the free reactants can fall together into an intermediate with both the old and the new bonds with no barrier. ωB97X-D3(BJ) single points at 26 places on that approach, from +4 to -193 kJ/mol over those molecules in their lowest spins, show none over 4 kJ/mol, though one between two of them wouldn't show, and that functional and basis tend to bind more than ωB97M-V does."}, {"saddle_between": "an intermediate with both the old and the new bonds and the products' complex, by descents in DFT", "imaginary_mode_cm-1": "116i", "enthalpy_over_the_free_reactants_at_298_K_kJ_mol": {"ωB97M-V": -78.9, "PW6B95-D3(BJ)": -83.7, "PBE0-D3(BJ)": -72.9, "r²SCAN-D4": -64.1, "range": "19.6 kJ/mol, 26% of their mean size", "signs": "agree"}, "of_which_zero_point_kJ_mol": 5.5, "entropy_at_298_K_J_mol_K": -199.9, "parting": ["Ta–Cl 2.52 Å, order 0.64", "Al–N 2.26 Å, order 0.41"], "forming": ["Ta–N 2.07 Å, order 0.85", "Al–Cl 2.33 Å, order 0.59"], "other_bonds_between_the_two": ["Cl–Al 2.52 Å, order 0.40"], "charge_on_the_first_reactants_atoms_e": 0.08, "structure_Å": "Ta 0.00 0.00 0.00; Cl 0.98 0.90 -1.85; Cl 1.26 -1.93 0.19; Cl 1.63 1.09 1.44; Cl -1.14 -0.73 2.12; Cl -1.73 -0.93 -1.18; Al -0.48 1.41 2.77; C -0.55 3.02 0.15; H -0.79 3.17 -0.92; H 0.53 3.11 0.28; H -1.06 3.79 0.74; N -1.03 1.69 0.59; C -2.51 1.69 0.50; H -2.93 0.77 0.92; H -2.82 1.78 -0.55; H -2.89 2.54 1.08; C -1.13 4.14 3.38; H -1.07 4.42 4.46; H -0.13 4.29 2.95; H -1.81 4.88 2.90; N -1.59 2.78 3.19; C -2.85 2.52 3.84; H -2.80 2.68 4.94; H -3.16 1.47 3.69; H -3.66 3.16 3.45; C 0.33 1.69 5.48; H 1.31 2.14 5.75; H -0.40 2.51 5.39; H 0.02 1.06 6.34; N 0.40 0.93 4.26; C 1.32 -0.18 4.38; H 1.32 -0.82 3.49; H 2.37 0.16 4.55; H 1.05 -0.83 5.24"}], "lowest_complexes_found": [{"what": "the products' complex", "enthalpy_over_the_free_reactants_at_298_K_kJ_mol": {"ωB97M-V": -233.4, "PW6B95-D3(BJ)": -224.4, "PBE0-D3(BJ)": -220.7, "r²SCAN-D4": -208.5, "range": "24.9 kJ/mol, 11% of their mean size", "signs": "agree"}, "entropy_at_298_K_J_mol_K": -219.3, "parting": ["Ta–Cl 4.48 Å, order 0.00", "Al–N 1.95 Å, order 0.62"], "forming": ["Ta–N 2.22 Å, order 0.66", "Al–Cl 2.13 Å, order 1.16"], "other_bonds_between_the_two": ["Ta–N 2.22 Å, order 0.66"], "charge_on_the_first_reactants_atoms_e": -0.11}, {"what": "an intermediate with both the old and the new bonds", "enthalpy_over_the_free_reactants_at_298_K_kJ_mol": {"ωB97M-V": -154.5, "PW6B95-D3(BJ)": -152.7, "PBE0-D3(BJ)": -146.7, "r²SCAN-D4": -136.9, "range": "17.6 kJ/mol, 12% of their mean size", "signs": "agree"}, "entropy_at_298_K_J_mol_K": -196.5, "parting": ["Ta–Cl 2.53 Å, order 0.62", "Al–N 1.98 Å, order 0.58"], "forming": ["Ta–N 2.21 Å, order 0.67", "Al–Cl 2.28 Å, order 0.63"], "charge_on_the_first_reactants_atoms_e": 0.04}]}], "rates": {"°C": [100, 200, 300, 400], "log10_rate_constant_cm3_per_molecule_and_s": {"ωB97M-V": [-9.7, -9.6, -9.8, -10.4], "PW6B95-D3(BJ)": [-9.7, -9.6, -9.7, -10.1], "PBE0-D3(BJ)": [-9.7, -9.7, -10.1, -10.8], "r²SCAN-D4": [-9.7, -9.9, -10.8, -11.5], "range": [0.0, 0.3, 1.1, 1.4]}, "ωB97M-V_log10_chance_per_collision": [0.0, 0.0, -0.2, -0.8], "ωB97M-V_limited_at_300_°C_by": "the reactants' meeting, so this is only a ceiling, and the need to line up can make the real rate far lower", "ωB97M-V_tunnelling_factor_at_the_highest_saddle": [1.0, 1.0, 1.0, 1.0]}, "doubts": ["Some of these results are doubtful; see the notes after them."], "notes_on_the_results": {"doubts": ["DFT didn't confirm the potential's lowest saddle for a stage of the singlet path, so the one given is from its next, which was up to 39 kJ/mol higher.", "Its highest saddle lies below the free reactants in electronic energy, where transition-state theory overstates the rate.", "At 100 °C and 1 bar a complex's free energy in ωB97M-V is 60 kJ/mol under both the free reactants' and the products'. So once collisions have cooled it the pair can be held there, and the products may come far more slowly than this rate, which counts only free reactants."]}, "run_times": ["search over shapes, conformers and spins, with the learned potential OrbMol-v2, 3 runs (6 to 20 atoms): 20 to 59 s each on 4 vCPUs (AMD EPYC).", "ωB97X-D3(BJ) relaxations and vibrations, and single points in four functionals, in PySCF, 3 runs (6 to 20 atoms): 623 to 1,598 s each on 8 vCPUs (AMD EPYC).", "search over shapes, conformers and spins, with the learned potential OrbMol-v2 (28 atoms): 123 s on 16 vCPUs (AMD EPYC).", "ωB97X-D3(BJ) relaxations and vibrations, and single points in four functionals, in PySCF (28 atoms): 1,302 s on 16 vCPUs (AMD EPYC).", "search for a reaction's path, with the learned potential OrbMol-v2 (34 atoms): 2,104 s on 16 vCPUs (AMD EPYC).", "ωB97X-D3(BJ) single points along a path, in PySCF (34 atoms): 1,431 s on 32 vCPUs (AMD EPYC).", "ωB97X-D3(BJ) saddle search and vibrations, and single points in four functionals, in PySCF (34 atoms): 26,724 s on 32 vCPUs (Intel Xeon).", "ωB97X-D3(BJ) descents from a saddle, in PySCF (34 atoms): 11,568 s on 32 vCPUs (Intel Xeon).", "ωB97X-D3(BJ) relaxation of a complex, its vibrations, and single points in four functionals, in PySCF, 2 runs (34 atoms): 7,939 to 9,763 s each on 32 vCPUs (AMD EPYC)."]}